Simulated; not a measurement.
{"formula": "Rb2Cu2CrS4", "space_group": "P4_2/mcm", "property": "Bader charges", "method": {"name": "r²SCAN, with Bader's analysis of the density", "program": "our DFT code", "known_error": "In our tests on over 100 crystals, our DFT code's and VASP's mean charges of an element differed by 0.01 e in the median, and by about 0.3 e at most, in perchlorates, where our DFT code's match a calculation with all the electrons."}, "notes": ["A Bader charge is not an oxidation state: in a salt it's usually smaller, and in an alloy it also counts how the atoms share the space.", "Our own script averages the atoms' charges, and gives any maximum of the density on a bond between two like atoms of a non-metal or metalloid to those atoms.", "The remaining notes are on the crystal's structure and ground state.", "r²SCAN can choose the wrong magnetic order, or give one to a crystal that really has none."], "caution": "The crystal's structure or ground state is in some doubt; see the notes after the results.", "values": {"mean_charges_e": {"Rb": 0.82, "Cu": 0.52, "Cr": 1.3, "S": -1.0}, "mean_basin_volumes_Å3": {"Rb": 26.4, "Cu": 13.9, "Cr": 10.1, "S": 28.6}}, "structure": {"cell": {"a": 5.615, "c": 13.009}, "sites": [["Rb", "4i", 0.2619, 0.2619, 0], ["Cu", "4e", 0, 0.5, 0.25], ["Cr", "2b", 0, 0, 0.25], ["S", "8o", 0.232, 0.232, 0.3435]], "relaxed_in": "r²SCAN", "starting_structure": "a guess, made by putting other elements into another crystal's structure, and relaxing or resizing it with learned potentials"}, "ground_state": {"method": "r²SCAN", "program": "our DFT code", "energy_above_hull_meV_per_atom": 0, "magnetic_order": "ferromagnetic", "kind_of_order_is_decided_in_this_method": false}, "notes_on_the_results": {"notes": ["The remaining notes are on the crystal's structure and ground state.", "The magnetic order is undecided, since the lowest states are too close to rank with confidence.", "The gap depends on the order: in r²SCAN and on the same k-points, another state, with opposed spins and no net moment, has a gap that is 0.18 eV wider.", "Calculated moments can open a gap as narrow as this crystal's in one that is really a metal, as r²SCAN's do in TaSe₂, though a real gap may also be wider."]}, "run_times": {"this_property": ["Our DFT code, r²SCAN single point with Bader charges (18 atoms, 100 k-points, spin-polarised): 20 s on 16 vCPUs (AMD EPYC)."]}}